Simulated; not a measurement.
{"material": "Pnna GeAsSe(001) on P-1 HfZrO₄(001) [baddeleyite (001)]", "family": "junctions of semiconductors and insulators", "design": {"substrate": "HfZrO4", "film": "GeAsSe", "fit": 1}, "method": "One abrupt interface between two stoichiometric slabs in vacuum, at 0 K, with the film strained to the substrate. Indices are on the axes of each space group's standard setting. Each crystal was relaxed beforehand in r²SCAN+rVV10 in VASP. The learned potential PET-MAD ranked its faces and endings, and with D3 chose the arrangement, and but for magnetic metals and some other magnets set the film's thinning and inner displacements and each slab's far face, which DFT holds as they are. r²SCAN+rVV10 in our DFT code (PAW, 480 eV, dipole correction) relaxed up to 6 Å on each side of the interface, and the same atoms of each slab alone, for up to three pairs of endings. The values are those of the pair with the highest work of separation less the cost of its two cuts, which is the potential's less what the bare slabs gain in DFT. Band edges are those of the unstrained bulk crystals in HSE06, plus any spin–orbit shift from r²SCAN in VASP, lined up by the atoms' potentials in each slab's middle, and followed to the interface along any field there.", "check_against_measurements": {"summary": "The valence offsets were compared with published measurements on 103 pairs, whatever face was measured, and the conduction offsets on 40, many of them derived from measured gaps. They were 0.91 and 0.93 eV off (root mean square). Half of the valence offsets were within 0.38 eV, but 19 missed by over 1 eV, and the worst by 3.9 eV. Sorted afterwards, those with a face that is said to be made neutral by a partly filled plane, or with a warning of a field, did no better than predicting no change, and those with a gap of over 6 eV were about 1.2 eV off. The work and the dipole are unchecked. About a fifth of the library was added after this comparison: most of its magnets, ordered alloys and semimetals, every crystal of over 24 atoms, and those with Pr, Nd or a noble gas.", "properties": {"valence offset": {"bar": "missed, with a mean error in a change of 0.92 eV, against a bar of 0.35 and 1.76 for predicting no change", "least_change_taken_as_resolved": "0.95 eV"}, "conduction offset": {"bar": "missed, with a mean error in a change of 0.70 eV, against a bar of 0.35 and 1.42 for predicting no change", "least_change_taken_as_resolved": "0.95 eV"}}}, "warnings": ["HfZrO₄ is a small ordered cell, which stands for a crystal whose mixed atoms are usually disordered. Its gap and band edges may differ from a random one's by a few tenths of an eV.", "Nothing tests how far the two crystals would react in time, or whether this interface could be grown. Other faces, endings or oxygen contents can give very different values."], "caution": "Some of these results are doubtful; see the notes after them.", "substrate": {"formula": "HfZrO4", "space_group": "P-1", "lattice_lengths_A": [5.118, 5.194, 5.295], "face": "(001)", "cells_in_the_ending": 1, "outer_planes_before_relaxing": "O, ZrO at 0.8 Å, HfO at 1.6 Å, O₂ at 2.5 Å (the cut goes through a plane of O₂, and leaves it partly filled, with O)", "on_the_relaxed_bare_face": "each element's outermost atom lies at a depth of 0.0 Å for O, 0.9 Å for Zr and 1.2 Å for Hf", "hse06_gap_eV": 5.37, "r2scan_rvv10_gap_without_spin_orbit_coupling_eV": 4.29, "spin_orbit_coupling_included": true, "bare_ionisation_energy_eV": 8.3, "bare_electron_affinity_eV": 2.93}, "film": {"formula": "GeAsSe", "space_group": "Pnna", "lattice_lengths_A": [5.091, 10.189, 11.843], "face": "(001)", "cells_in_the_ending": 1, "outer_planes_before_relaxing": "As₂Se₂, Ge₃ at 1.6 Å, Ge at 1.8 Å", "on_the_relaxed_bare_face": "each element's outermost atom lies at a depth of 0.0 Å for Se, 0.3 Å for As and 1.5 Å for Ge", "note": "The lattice lengths are the unstrained crystal's, and the bare levels the strained film's.", "hse06_gap_eV": 2.28, "r2scan_rvv10_gap_without_spin_orbit_coupling_eV": 1.83, "spin_orbit_coupling_included": true, "bare_ionisation_energy_eV": 6.07, "bare_electron_affinity_eV": 3.8}, "fit": "1 cell of GeAsSe(001) on 2 of HfZrO₄(001), with [100] along [100], in 53.2 Å² and 144 atoms; the film is strained by +2.0% and +0.5% in the plane and −1.0% along its normal", "values": {"valence_offset_eV": 1.41, "conduction_offset_eV": -1.68, "work_of_separation_J_per_m2": 0.53, "shortest_distance_across_A": 2.81, "interface_dipole_eV": -0.81, "alignment": "straddling (type I), with the lower conduction edge in GeAsSe and the higher valence edge in GeAsSe"}, "standard_errors": {}, "definitions": {"valence_offset_eV": "The film's valence edge less the substrate's.", "conduction_offset_eV": "The film's conduction edge less the substrate's.", "work_of_separation_J_per_m2": "The energy to part the interface into two relaxed slabs, with the film still strained.", "shortest_distance_across_A": "The shortest distance between an atom of the substrate and one of the film.", "interface_dipole_eV": "How far joining raises the film's levels against the substrate's, from where a common vacuum level puts them."}, "search": ["the learned potential PET-MAD, with D3's dispersion, relaxed 32 placings of 2 pairs of endings, and has a work of separation of 0.54 J/m² for this one", "HfZrO₄ ends, before relaxing and in one cell of its face, in O, ZrO at 0.8 Å, HfO at 1.6 Å, O₂ at 2.5 Å (the cut goes through a plane of O₂, and leaves it partly filled, with O)", "GeAsSe ends, before relaxing and in one cell of its face, in As₂Se₂, Ge₃ at 1.6 Å, Ge at 1.8 Å", "HfZrO₄'s indices are on its ordered cell's axes, and its (001) is the (001) face of its parent baddeleyite"], "other_endings": ["in the same DFT with HfZrO₄ ending in O, HfO at 0.8 Å, ZrO at 1.5 Å, O₂ at 2.5 Å (the cut goes through a plane of O₂, and leaves it partly filled, with O), which ranks 0.06 J/m² behind: valence offset +1.60 eV, conduction offset −1.49 eV, dipole −0.69 eV and work of separation 0.52 J/m², with a bare ionisation energy of 8.36 eV for HfZrO₄ and As–O nearest across (its joined cell's furthest atom, of O, moved 0.59 Å)"], "bonding": "shortest distance across 2.81 Å (Se–O, the film's atom first); contacts within 1.17 times their covalent radii and 0.7 Å of both atoms' shortest: As–Zr 3.8 per nm² at 3.11–3.22 Å, Se–Hf 3.8 per nm² at 3.29–3.32 Å, Se–Zr 1.9 per nm² at 3.32 Å", "structure": {"cell_A": [[5.118, 0.0, 0.0], [0.025, 10.387, 0.0], [0.0, 0.0, 57.6]], "symbols": "O O Zr Hf O O O O Hf Zr O O O O Zr Hf O O O O Hf Zr O O O O Zr Hf O O O O Hf Zr O O O O Zr Hf O O O O Hf Zr O O O O Zr Hf O O O O Hf Zr O O O O Zr Hf O O O O Hf Zr O O O O Zr Hf O O O O Hf Zr O O O O Zr Hf O O O O Hf Zr O O Se Se As As Ge Ge Ge Ge As As Se Se Se Se As As Ge Ge Ge Ge As As Se Se Se Se As As Ge Ge Ge Ge As As Se Se Se Se As As Ge Ge Ge Ge As As Se Se", "substrate_atoms": 96, "positions_from_the_learned_potential_A": [[2.81, 3.72, 7.23], [5.11, 1.07, 7.57], [1.57, 5.01, 8.13], [3.94, 2.48, 8.41], [0.36, 3.68, 8.89], [2.36, 1.36, 9.3], [2.75, 4.0, 9.8], [4.69, 1.72, 10.34], [1.27, 2.86, 10.71], [3.51, 0.26, 11.09], [0.07, 4.31, 11.46], [1.92, 1.36, 12.05], [2.39, 3.86, 12.36], [4.22, 0.89, 13.05], [0.84, 5.0, 13.32], [3.05, 2.41, 13.75], [4.78, 3.48, 14.03], [1.48, 1.3, 14.73], [1.98, 3.94, 14.95], [3.81, 1.76, 15.65], [0.41, 2.83, 15.93], [2.62, 0.24, 16.36], [4.36, 4.34, 16.63], [1.04, 1.37, 17.35], [1.56, 3.86, 17.56], [3.35, 0.88, 18.27], [5.09, 4.99, 18.55], [2.19, 2.4, 18.98], [3.91, 3.47, 19.25], [0.62, 1.28, 19.96], [1.12, 3.93, 20.17], [2.94, 1.75, 20.88], [4.67, 2.82, 21.15], [1.76, 0.23, 21.58], [3.5, 4.33, 21.86], [0.2, 1.36, 22.55], [0.68, 3.87, 22.86], [2.52, 0.91, 23.46], [4.21, 4.97, 23.81], [1.32, 2.37, 24.2], [3.03, 3.5, 24.55], [4.95, 1.24, 25.11], [0.24, 3.89, 25.61], [2.21, 1.57, 26.02], [3.76, 2.77, 26.47], [1.01, 0.22, 26.8], [2.61, 4.18, 27.32], [4.86, 1.54, 27.68], [2.82, 8.91, 7.23], [5.12, 6.27, 7.57], [1.58, 10.2, 8.13], [3.95, 7.67, 8.41], [0.37, 8.87, 8.89], [2.37, 6.55, 9.3], [2.76, 9.19, 9.8], [4.7, 6.92, 10.34], [1.28, 8.05, 10.71], [3.52, 5.45, 11.09], [0.08, 9.5, 11.46], [1.93, 6.55, 12.05], [2.41, 9.05, 12.36], [4.23, 6.09, 13.05], [0.85, 10.19, 13.32], [3.06, 7.6, 13.75], [4.79, 8.67, 14.03], [1.5, 6.49, 14.73], [1.99, 9.14, 14.95], [3.82, 6.95, 15.65], [0.43, 8.02, 15.93], [2.64, 5.43, 16.36], [4.38, 9.54, 16.63], [1.06, 6.56, 17.35], [1.57, 9.05, 17.56], [3.37, 6.08, 18.27], [5.11, 10.18, 18.55], [2.2, 7.59, 18.98], [3.93, 8.66, 19.25], [0.63, 6.48, 19.96], [1.13, 9.13, 20.17], [2.96, 6.94, 20.88], [4.68, 8.01, 21.15], [1.77, 5.42, 21.58], [3.51, 9.53, 21.86], [0.22, 6.55, 22.55], [0.7, 9.06, 22.85], [2.54, 6.11, 23.45], [4.23, 10.16, 23.81], [1.34, 7.56, 24.19], [3.05, 8.68, 24.54], [4.97, 6.43, 25.12], [0.27, 9.08, 25.58], [2.24, 6.74, 26.01], [3.79, 7.95, 26.45], [1.03, 5.42, 26.83], [2.67, 9.39, 27.28], [4.95, 6.79, 27.67], [0.33, 7.07, 50.36], [2.16, 3.86, 50.37], [4.66, 1.14, 50.08], [2.95, 9.79, 50.08], [1.25, 5.46, 48.9], [3.54, 2.86, 48.7], [4.07, 8.07, 48.69], [1.23, 0.27, 48.48], [4.67, 4.58, 47.32], [2.94, 6.35, 47.31], [0.37, 9.02, 47.03], [2.12, 1.91, 47.03], [4.71, 1.87, 44.45], [2.89, 9.09, 44.44], [0.37, 6.37, 44.22], [2.1, 4.59, 44.23], [3.78, 0.29, 42.96], [1.47, 8.08, 42.81], [0.99, 2.88, 42.8], [3.8, 5.47, 42.64], [0.38, 9.78, 41.38], [2.09, 1.18, 41.37], [4.71, 3.89, 41.15], [2.87, 7.06, 41.16], [0.33, 7.07, 38.59], [2.16, 3.9, 38.58], [4.66, 1.17, 38.37], [2.95, 9.78, 38.37], [1.25, 5.49, 37.1], [3.58, 2.89, 36.95], [4.05, 8.08, 36.94], [1.23, 0.28, 36.78], [4.67, 4.6, 35.52], [2.94, 6.38, 35.51], [0.34, 9.08, 35.29], [2.16, 1.87, 35.31], [4.69, 1.94, 32.66], [2.89, 9.13, 32.71], [0.36, 6.37, 32.51], [2.13, 4.6, 32.46], [3.76, 0.32, 31.2], [1.45, 8.09, 31.12], [1.01, 2.92, 31.03], [3.8, 5.54, 30.9], [0.38, 9.78, 29.71], [2.08, 1.19, 29.65], [4.7, 3.92, 29.41], [2.85, 7.15, 29.48]], "relaxed_positions_A": [[2.81, 3.72, 7.23], [5.11, 1.07, 7.57], [1.57, 5.01, 8.13], [3.94, 2.48, 8.41], [0.36, 3.68, 8.89], [2.36, 1.36, 9.3], [2.75, 4.0, 9.8], [4.69, 1.72, 10.34], [1.27, 2.86, 10.71], [3.51, 0.26, 11.09], [0.07, 4.31, 11.46], [1.92, 1.36, 12.05], [2.39, 3.86, 12.36], [4.22, 0.89, 13.05], [0.84, 5.0, 13.32], [3.05, 2.41, 13.75], [4.78, 3.48, 14.03], [1.48, 1.3, 14.73], [1.98, 3.94, 14.95], [3.81, 1.76, 15.65], [0.41, 2.83, 15.93], [2.62, 0.24, 16.36], [4.36, 4.34, 16.63], [1.04, 1.37, 17.35], [1.56, 3.86, 17.56], [3.35, 0.88, 18.27], [5.09, 4.99, 18.55], [2.19, 2.4, 18.98], [3.91, 3.47, 19.25], [0.62, 1.28, 19.96], [1.12, 3.93, 20.17], [2.94, 1.75, 20.88], [4.67, 2.82, 21.15], [1.76, 0.23, 21.58], [3.5, 4.33, 21.86], [0.2, 1.36, 22.55], [0.68, 3.87, 22.85], [2.52, 0.91, 23.46], [4.21, 4.97, 23.81], [1.32, 2.37, 24.19], [3.03, 3.49, 24.54], [4.95, 1.23, 25.11], [0.24, 3.89, 25.6], [2.21, 1.58, 26.02], [3.76, 2.77, 26.46], [1.0, 0.22, 26.78], [2.62, 4.19, 27.29], [4.85, 1.53, 27.66], [2.82, 8.91, 7.23], [5.12, 6.27, 7.57], [1.58, 10.2, 8.13], [3.95, 7.67, 8.41], [0.37, 8.87, 8.89], [2.37, 6.55, 9.3], [2.76, 9.19, 9.8], [4.7, 6.92, 10.34], [1.28, 8.05, 10.71], [3.52, 5.45, 11.09], [0.08, 9.5, 11.46], [1.93, 6.55, 12.05], [2.41, 9.05, 12.36], [4.23, 6.09, 13.05], [0.85, 10.19, 13.32], [3.06, 7.6, 13.75], [4.79, 8.67, 14.03], [1.5, 6.49, 14.73], [1.99, 9.14, 14.95], [3.82, 6.95, 15.65], [0.43, 8.02, 15.93], [2.64, 5.43, 16.36], [4.38, 9.54, 16.63], [1.06, 6.56, 17.35], [1.57, 9.05, 17.56], [3.37, 6.08, 18.27], [5.11, 10.18, 18.55], [2.2, 7.59, 18.98], [3.93, 8.66, 19.25], [0.63, 6.48, 19.96], [1.13, 9.13, 20.17], [2.96, 6.94, 20.88], [4.68, 8.01, 21.15], [1.77, 5.42, 21.58], [3.51, 9.53, 21.86], [0.21, 6.56, 22.55], [0.7, 9.06, 22.84], [2.54, 6.1, 23.45], [4.23, 10.16, 23.8], [1.34, 7.56, 24.19], [3.06, 8.67, 24.53], [4.97, 6.42, 25.11], [0.27, 9.07, 25.57], [2.25, 6.75, 26.02], [3.79, 7.96, 26.45], [1.02, 5.43, 26.82], [2.67, 9.4, 27.26], [4.95, 6.8, 27.66], [0.33, 7.08, 50.38], [2.16, 3.86, 50.38], [4.66, 1.15, 50.09], [2.95, 9.79, 50.09], [1.25, 5.47, 48.91], [3.54, 2.87, 48.71], [4.07, 8.07, 48.71], [1.23, 0.28, 48.49], [4.67, 4.58, 47.33], [2.94, 6.36, 47.33], [0.37, 9.03, 47.04], [2.12, 1.91, 47.04], [4.71, 1.88, 44.47], [2.89, 9.1, 44.46], [0.37, 6.37, 44.24], [2.1, 4.59, 44.24], [3.78, 0.3, 42.98], [1.47, 8.08, 42.82], [0.99, 2.89, 42.81], [3.79, 5.48, 42.65], [0.38, 9.79, 41.39], [2.09, 1.18, 41.38], [4.71, 3.89, 41.16], [2.87, 7.06, 41.17], [0.33, 7.08, 38.61], [2.16, 3.9, 38.59], [4.65, 1.17, 38.38], [2.95, 9.78, 38.38], [1.24, 5.5, 37.12], [3.58, 2.89, 36.96], [4.05, 8.09, 36.95], [1.23, 0.28, 36.8], [4.67, 4.6, 35.54], [2.94, 6.39, 35.53], [0.34, 9.09, 35.3], [2.16, 1.88, 35.33], [4.68, 1.96, 32.68], [2.9, 9.12, 32.74], [0.38, 6.37, 32.54], [2.13, 4.6, 32.48], [3.76, 0.32, 31.23], [1.45, 8.09, 31.15], [1.02, 2.92, 31.05], [3.82, 5.54, 30.91], [0.38, 9.79, 29.72], [2.08, 1.18, 29.66], [4.72, 3.93, 29.43], [2.86, 7.16, 29.5]], "largest_force_eV_per_A": 0.039}, "notes_on_the_results": {"warnings": ["HfZrO₄'s bare levels, and so the dipole, are those of its partly filled plane, and may be far from a real surface's. So may the line-up, where the crystals hardly bond."]}, "run_times": ["structure search with the learned potential PET-MAD and D3 (144 atoms): 560 s on 16 vCPUs (AMD EPYC).", "r²SCAN+rVV10 potentials and edges of a bulk crystal in our DFT code, 2 runs (12 to 24 atoms): 6 to 32 s each on 16 vCPUs (AMD EPYC, Intel Xeon).", "HSE06 band edges of a bulk crystal in our DFT code (12 atoms): 9 s on 16 vCPUs (AMD EPYC).", "HSE06 band edges of a bulk crystal in our DFT code (24 atoms): 33 s on 60 vCPUs (Intel Xeon).", "r²SCAN+rVV10 relaxation of a slab in our DFT code, 5 runs (48 to 144 atoms): 68 to 313 s each on 16 vCPUs (AMD EPYC, Intel Xeon).", "r²SCAN+rVV10 single point of a slab in our DFT code, 5 runs (48 to 144 atoms): 26 to 188 s each on 16 vCPUs (AMD EPYC, Intel Xeon)."]}